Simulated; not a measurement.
{"property": "energy of a planar fault in a random alloy", "host": "Ag", "host_structure": "fcc", "alloy": "Ag(1−x)Al(x) at x = 0.083", "fault": "midpoint of the slip by 1/6[1 1 -2] on (1 1 1)", "series": ["The midpoint of the slip by 1/6[1 1 -2] on (1 1 1) in fcc Ag(1−x)Al(x)", "The midpoint of the slip by 1/6[1 1 -2] on (1 1 1) in fcc Ag with a guest on a twelfth of the sites of Ag"], "definition": "The energy is the excess over the same cell before it slips, for each unit of area. The midpoint lies at or near the top of the slip's barrier. It's the mean over six planes, each slipped in turn, with no atoms changing places, and so with no segregation. The alloy is taken as random, in the host's structure, and needn't be stable so.", "method": "r²SCAN, with plane waves and PAW, in a leaning periodic cell of 72 atoms with no vacuum, and one fault in its 14 Å. The cell is a special quasirandom one of our own making, with as many guests in each plane, annealed so that their pairs, and the changes in those on slipping, are near a random alloy's. Its volume and atoms were relaxed. After each slip the atoms and the cell's height relaxed again, with each atomic plane's centre held sideways. The plane waves faded out smoothly about a cutoff of 420 eV, with Gaussian smearing of 0.2 eV, and energies are taken to zero width. It was relaxed on 3×3×2 k-points, and its energy is on 6×6×4. The DFT code's search for lower electronic states ran on each final structure, on the coarser mesh, and included magnetic ones. PBEsol and RPBE repeated every slip as single points on r²SCAN's structures, at 330 and 330 eV. The structures were scaled by 0.988 for PBEsol and 1.026 for RPBE, which brings the pure host to that functional's own volume. There is no spin–orbit coupling, and no vibration or temperature. r²SCAN took 3 such cells, from different seeds, and the energy is their mean. The other methods took the first alone, and add r²SCAN's change from that to the mean. The details below are the first's.", "known_errors": "The energy of slip hasn't been checked against measurements. Denser k-meshes moved three metallic alloys' energies by about 2 mJ/m² or less, which is up to a third of a small one. Six pure metals in this short cell were within 3 mJ/m² of their own records, which is 16% for Ag. Dilute cells from different seeds can be alike, and then understate the error. ", "fault_energy_mJ_per_m2": {"r2SCAN": 95.3, "PBEsol": 105, "RPBE": 77.2}, "agreement": "The methods agree on the sign. They span 27.8, or 30% of their mean size.", "by_cell_r2SCAN_mJ_per_m2": [95.5, 95.5, 95.1], "by_slip_mJ_per_m2": {"r2SCAN": [91.0, 96.5, 101, 93.1, 96.3, 95.2], "PBEsol": [103, 99.1, 113, 106, 106, 105], "RPBE": [73.8, 76.5, 83.2, 75.8, 78.0, 76.9]}, "standard_deviation_of_single_slips_r2SCAN_mJ_per_m2": 3.3, "at_the_fault_r2SCAN": {"on_the_coarser_mesh_mJ_per_m2": 93.3, "expansion_along_the_normal_ang": 0.07, "bonds_across_a_plane": {"Ag–Ag": {"count": 23.0, "mean_ang": 2.9}, "Ag–Al": {"count": 3.7, "mean_ang": 2.769}, "Al–Al": {"count": 0.2, "mean_ang": 2.859}}}, "before_the_slip_r2SCAN": {"a_ang": 4.089, "a_over_the_host's": 0.9961, "bonds_in_the_cell": {"Ag–Ag": {"count": 362.0, "mean_ang": 2.898}, "Ag–Al": {"count": 68.0, "mean_ang": 2.858}, "Al–Al": {"count": 2.0, "mean_ang": 2.915}}, "mean_bader_charges_e": {"Ag": -0.09, "Al": 0.98}, "cell_ang": [[8.674, -5.008, 0.0], [0.0, 10.016, 0.0], [0.0, 0.0, 14.164]], "atoms_ang": ["Ag 1.447 0.811 1.163", "Ag 2.871 3.374 1.209", "Ag 4.319 0.844 1.160", "Ag 5.784 3.351 1.152", "Ag 7.257 0.889 1.213", "Al -0.020 8.356 1.158", "Ag 1.407 5.915 1.218", "Ag 2.880 -1.632 1.123", "Ag 4.340 5.866 1.179", "Ag 5.814 -1.657 1.206", "Ag 7.246 -4.201 1.177", "Ag 0.008 3.352 1.171", "Ag 2.871 1.669 3.541", "Ag 4.336 4.176 3.546", "Ag 5.763 1.669 3.541", "Ag 7.261 4.110 3.501", "Al -0.004 6.677 3.541", "Ag 1.411 -0.902 3.492", "Ag 2.903 6.677 3.541", "Ag 4.336 -0.838 3.536", "Ag 5.810 -3.339 3.541", "Ag 7.261 -0.771 3.581", "Ag 0.009 1.669 3.541", "Ag 1.411 4.240 3.590", "Ag 0.008 -0.014 5.911", "Ag 1.447 2.528 5.919", "Ag 2.871 -0.036 5.873", "Ag 4.319 2.495 5.922", "Ag 5.784 -0.012 5.931", "Ag 7.257 2.450 5.869", "Al -0.020 4.998 5.924", "Ag 1.407 7.439 5.864", "Ag 2.880 4.970 5.959", "Ag 4.340 -2.527 5.903", "Ag 5.814 4.996 5.876", "Ag 7.246 -2.476 5.905", "Ag 1.462 0.855 8.261", "Al 2.914 3.320 8.302", "Ag 4.327 0.852 8.268", "Ag 5.763 3.335 8.237", "Ag 7.259 0.834 8.258", "Ag 0.010 8.335 8.297", "Ag 1.430 5.823 8.260", "Ag 2.887 -1.672 8.239", "Ag 4.319 5.810 8.267", "Ag 5.768 -1.677 8.290", "Ag 7.226 -4.182 8.258", "Ag 0.027 3.338 8.239", "Ag 2.892 1.669 10.623", "Ag 4.324 4.157 10.603", "Ag 5.849 1.669 10.623", "Ag 7.242 4.148 10.624", "Al 0.008 6.677 10.623", "Ag 1.446 -0.842 10.648", "Ag 2.842 6.677 10.623", "Ag 4.324 -0.819 10.643", "Ag 5.763 -3.339 10.623", "Ag 7.242 -0.809 10.623", "Ag -0.025 1.669 10.623", "Ag 1.446 4.181 10.598", "Ag 0.027 0.001 13.007", "Ag 1.462 2.483 12.985", "Al 2.914 0.019 12.944", "Ag 4.327 2.487 12.978", "Ag 5.763 0.003 13.010", "Ag 7.259 2.505 12.988", "Ag 0.010 5.019 12.950", "Ag 1.430 7.531 12.986", "Ag 2.887 5.011 13.008", "Ag 4.319 -2.471 12.979", "Ag 5.768 5.016 12.957", "Ag 7.226 -2.495 12.988"]}, "run_times": ["r²SCAN relaxation of the perfect crystal, in the DFT code (1 atoms): 11 s on 8 vCPUs (AMD EPYC).", "r²SCAN relaxation and single point of the perfect alloy, in the DFT code, 3 runs (72 atoms): 517 to 1,137 s each on 16 vCPUs (AMD EPYC, Intel Xeon).", "r²SCAN relaxation and single point of the alloy, slipped on one plane, in the DFT code, 18 runs (72 atoms): 529 to 1,902 s each on 16 vCPUs (AMD EPYC, Intel Xeon).", "PBEsol search for the perfect crystal's volume, in the DFT code (1 atoms): 5 s on 8 vCPUs (AMD EPYC).", "PBEsol single points on r²SCAN's structures, in the DFT code, 7 runs (72 atoms): 202 to 700 s each on 16 vCPUs (AMD EPYC, AMD EPYC 9755, Intel Xeon).", "RPBE search for the perfect crystal's volume, in the DFT code (1 atoms): 6 s on 8 vCPUs (AMD EPYC).", "RPBE single points on r²SCAN's structures, in the DFT code, 7 runs (72 atoms): 232 to 509 s each on 16 vCPUs (AMD EPYC, AMD EPYC 9755, Intel Xeon, Intel Xeon 6975P-C)."]}